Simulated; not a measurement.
{"material": "I4₁/a CaMoO₄(101) on R-3 TiNb₃O₆(11-20)", "family": "junctions of semiconductors and insulators", "design": {"substrate": "TiNb3O6", "film": "CaMoO4", "fit": 1}, "method": "One abrupt interface between two stoichiometric slabs in vacuum, at 0 K, with the film strained to the substrate. Indices are on the axes of each space group's standard setting. Each crystal was relaxed beforehand in r²SCAN+rVV10 in VASP. The learned potential PET-MAD ranked its faces and endings, and with D3 chose the arrangement, and but for magnetic metals and some other magnets set the film's thinning and inner displacements and each slab's far face, which DFT holds as they are. r²SCAN+rVV10 in our DFT code (PAW, 480 eV, dipole correction) relaxed up to 6 Å on each side of the interface, and the same atoms of each slab alone, for up to three pairs of endings. The values are those of the pair with the highest work of separation less the cost of its two cuts, which is the potential's less what the bare slabs gain in DFT. Band edges are those of the unstrained bulk crystals in HSE06, plus any spin–orbit shift from r²SCAN in VASP, lined up by the atoms' potentials in each slab's middle, and followed to the interface along any field there.", "check_against_measurements": {"summary": "The valence offsets were compared with published measurements on 103 pairs, whatever face was measured, and the conduction offsets on 40, many of them derived from measured gaps. They were 0.91 and 0.93 eV off (root mean square). Half of the valence offsets were within 0.38 eV, but 19 missed by over 1 eV, and the worst by 3.9 eV. Sorted afterwards, those with a face that is said to be made neutral by a partly filled plane, or with a warning of a field, did no better than predicting no change, and those with a gap of over 6 eV were about 1.2 eV off. The work and the dipole are unchecked. About a fifth of the library was added after this comparison: most of its magnets, ordered alloys and semimetals, every crystal of over 24 atoms, and those with Pr, Nd or a noble gas.", "properties": {"valence offset": {"bar": "missed, with a mean error in a change of 0.92 eV, against a bar of 0.35 and 1.76 for predicting no change", "least_change_taken_as_resolved": "0.95 eV"}, "conduction offset": {"bar": "missed, with a mean error in a change of 0.70 eV, against a bar of 0.35 and 1.42 for predicting no change", "least_change_taken_as_resolved": "0.95 eV"}}}, "known_limit": "Our DFT code often warns that a k-mesh, which is shifted off Γ, lacks the crystal's symmetry. For 107 bulk crystals with that warning, the HSE06 gaps were within 0.1 eV of VASP's. Its effect on the slabs is untested.", "warnings": ["Nothing tests how far the two crystals would react in time, or whether this interface could be grown. Other faces, endings or oxygen contents can give very different values."], "caution": "Some of these results are doubtful; see the notes after them.", "substrate": {"formula": "TiNb3O6", "space_group": "R-3", "lattice_lengths_A": [7.904, 7.904, 14.392], "face": "(11-20)", "cells_in_the_ending": 1, "outer_planes_before_relaxing": "O, O at 0.3 Å, NbO at 1.1 Å, Nb₂O at 1.9 Å (the cut goes through a plane of NbO₃, and leaves it partly filled, with O)", "on_the_relaxed_bare_face": "each element's outermost atom lies at a depth of 0.0 Å for O, 0.9 Å for Nb and 2.7 Å for Ti", "hse06_gap_eV": 1.35, "r2scan_rvv10_gap_without_spin_orbit_coupling_eV": 0.72, "spin_orbit_coupling_included": true, "bare_ionisation_energy_eV": 5.55, "bare_electron_affinity_eV": 4.2}, "film": {"formula": "CaMoO4", "space_group": "I4_1/a", "lattice_lengths_A": [5.209, 5.209, 11.305], "face": "(101)", "cells_in_the_ending": 1, "outer_planes_before_relaxing": "CaO, O at 0.4 Å, O at 0.8 Å, Mo at 1.2 Å", "on_the_relaxed_bare_face": "each element's outermost atom lies at a depth of 0.0 Å for O, 0.4 Å for Ca and 1.1 Å for Mo", "note": "The lattice lengths are the unstrained crystal's, and the bare levels the strained film's.", "hse06_gap_eV": 4.82, "r2scan_rvv10_gap_without_spin_orbit_coupling_eV": 3.75, "spin_orbit_coupling_included": true, "bare_ionisation_energy_eV": 7.05, "bare_electron_affinity_eV": 2.23}, "fit": "2 cells of CaMoO₄(101) on 1 of TiNb₃O₆(11-20), with [1-1-1] along [1-10-1], in 65.7 Å² and 216 atoms; the film is strained by +3.3% and −2.0% in the plane and −0.1% along its normal", "values": {"valence_offset_eV": -2.2, "conduction_offset_eV": 1.27, "work_of_separation_J_per_m2": 0.7, "shortest_distance_across_A": 2.18, "interface_dipole_eV": -0.7, "alignment": "straddling (type I), with the lower conduction edge in TiNb₃O₆ and the higher valence edge in TiNb₃O₆"}, "standard_errors": {}, "definitions": {"valence_offset_eV": "The film's valence edge less the substrate's.", "conduction_offset_eV": "The film's conduction edge less the substrate's.", "work_of_separation_J_per_m2": "The energy to part the interface into two relaxed slabs, with the film still strained.", "shortest_distance_across_A": "The shortest distance between an atom of the substrate and one of the film.", "interface_dipole_eV": "How far joining raises the film's levels against the substrate's, from where a common vacuum level puts them."}, "search": ["the learned potential PET-MAD, with D3's dispersion, relaxed 32 placings, and has a work of separation of 0.89 J/m² for this one", "TiNb₃O₆ ends, before relaxing and in one cell of its face, in O, O at 0.3 Å, NbO at 1.1 Å, Nb₂O at 1.9 Å (the cut goes through a plane of NbO₃, and leaves it partly filled, with O)", "CaMoO₄ ends, before relaxing and in one cell of its face, in CaO, O at 0.4 Å, O at 0.8 Å, Mo at 1.2 Å"], "other_endings": [], "bonding": "shortest distance across 2.18 Å (O–Nb, the film's atom first); contacts within 1.17 times their covalent radii and 0.7 Å of both atoms' shortest: O–Nb 3.0 per nm² at 2.18–2.47 Å, Ca–O 4.6 per nm² at 2.47–2.54 Å", "structure": {"cell_A": [[6.621, 0.0, 0.0], [-2.814, 9.919, 0.0], [0.0, 0.0, 57.6]], "symbols": "O O Nb O Nb O Nb O O Ti Ti O O Nb O Nb O O O Nb Nb O O O Nb O Nb O O Ti Ti O O Nb O Nb O O O Nb Nb O O O Nb O Nb O O Ti Ti O O Nb O Nb O O O Nb Nb O O O Nb O Nb O O Ti Ti O O Nb O Nb O O O Nb Nb O O O Nb O Nb O O Ti Ti O O Nb O Nb O O O Nb Nb O O O Nb O Nb O O Ti Ti O O Nb O Nb O Nb O O Ca O O O Mo O O Mo O O O Ca Ca O O O Mo O O Mo O O O Ca Ca O O O Mo O O Mo O O O Ca Ca O O O Mo O O Mo O O O Ca Ca O O O Mo O O Mo O O O Ca Ca O O O Mo O O Mo O O O Ca Ca O O O Mo O O Mo O O O Ca Ca O O O Mo O O Mo O O O Ca", "substrate_atoms": 120, "positions_from_the_learned_potential_A": [[2.51, 0.91, 6.99], [1.62, 8.69, 7.27], [-0.18, 9.09, 7.88], [5.28, 1.69, 8.16], [3.21, 1.74, 8.59], [-2.18, 9.15, 8.64], [2.32, 9.61, 8.8], [-0.49, 7.22, 8.96], [1.32, 2.23, 9.26], [4.43, 7.4, 9.79], [-0.49, 2.44, 9.72], [2.55, 7.8, 9.84], [4.14, 2.78, 10.21], [1.52, 0.35, 10.23], [6.0, 0.8, 10.6], [0.63, 8.17, 10.47], [4.38, 5.82, 10.79], [-1.42, 8.4, 11.18], [-0.23, 3.73, 11.1], [3.98, 0.87, 11.21], [4.49, 4.09, 11.9], [2.09, 1.29, 11.95], [0.54, 6.53, 12.0], [1.3, 9.05, 12.27], [-1.51, 6.7, 12.62], [2.55, 4.13, 12.6], [0.43, 4.65, 12.83], [4.38, 2.22, 12.94], [3.19, 7.09, 13.18], [2.36, 2.25, 13.53], [1.44, 7.67, 13.53], [0.61, 2.82, 13.88], [-0.58, 7.71, 14.13], [3.38, 5.27, 14.22], [1.25, 5.79, 14.47], [5.33, 3.22, 14.48], [2.5, 0.84, 14.76], [3.27, 3.38, 15.06], [1.72, 8.64, 15.11], [-0.7, 5.84, 15.17], [-0.21, 9.04, 15.85], [3.99, 6.24, 15.91], [5.25, 1.58, 15.96], [-0.6, 4.12, 16.25], [3.2, 1.74, 16.54], [-2.16, 9.09, 16.55], [2.33, 9.61, 16.8], [-0.33, 7.17, 16.89], [1.29, 2.13, 17.14], [4.27, 7.21, 17.49], [-0.46, 2.71, 17.49], [2.52, 7.78, 17.83], [4.14, 2.75, 18.08], [1.47, 0.31, 18.17], [5.96, 0.83, 18.42], [0.61, 8.18, 18.43], [4.4, 5.8, 18.72], [-1.44, 8.34, 19.02], [-0.18, 3.68, 19.07], [4.02, 0.88, 19.12], [4.51, 4.08, 19.8], [2.08, 1.28, 19.86], [0.53, 6.54, 19.91], [1.31, 9.08, 20.21], [-1.52, 6.7, 20.49], [2.56, 4.13, 20.51], [0.43, 4.65, 20.75], [4.39, 2.21, 20.84], [3.19, 7.09, 21.09], [2.36, 2.25, 21.44], [1.44, 7.67, 21.44], [0.61, 2.82, 21.79], [-0.58, 7.71, 22.04], [3.38, 5.27, 22.13], [1.25, 5.79, 22.37], [5.33, 3.22, 22.38], [2.5, 0.84, 22.67], [3.27, 3.38, 22.97], [1.72, 8.64, 23.02], [-0.7, 5.84, 23.07], [-0.21, 9.04, 23.75], [3.99, 6.24, 23.81], [5.25, 1.58, 23.86], [-0.6, 4.12, 24.16], [3.2, 1.74, 24.44], [-2.16, 9.09, 24.46], [2.33, 9.61, 24.7], [-0.33, 7.17, 24.79], [1.29, 2.13, 25.04], [4.27, 7.21, 25.39], [-0.46, 2.71, 25.39], [2.53, 7.8, 25.74], [4.15, 2.74, 25.99], [1.47, 0.32, 26.09], [5.97, 0.82, 26.33], [0.6, 8.19, 26.3], [4.43, 5.79, 26.61], [-1.45, 8.35, 26.91], [-0.19, 3.62, 26.99], [4.02, 0.87, 27.03], [4.55, 4.07, 27.72], [2.11, 1.25, 27.84], [0.53, 6.47, 27.71], [1.33, 9.08, 28.13], [-1.53, 6.71, 28.38], [2.52, 4.11, 28.3], [0.38, 4.59, 28.7], [4.37, 2.16, 28.78], [3.18, 7.13, 28.99], [2.4, 2.51, 29.23], [1.3, 7.49, 29.09], [0.6, 2.73, 29.74], [-0.43, 7.71, 29.92], [3.39, 5.31, 30.01], [1.29, 5.73, 30.24], [5.32, 3.15, 30.44], [3.23, 3.39, 30.82], [-0.68, 5.85, 30.96], [4.07, 6.13, 31.58], [-0.74, 4.16, 31.97], [-0.72, 6.02, 50.2], [-1.82, 8.1, 50.61], [1.5, 5.61, 50.26], [1.65, 8.58, 49.71], [2.54, 4.43, 49.47], [4.06, 5.31, 49.12], [-0.42, 7.32, 48.38], [1.19, 8.04, 48.11], [3.78, 8.8, 47.91], [2.13, 6.7, 47.41], [-0.76, 4.53, 47.06], [4.45, 6.58, 46.96], [1.2, 5.13, 45.82], [-0.15, 7.24, 45.73], [3.53, 4.96, 45.38], [3.74, 7.79, 45.0], [-0.21, 8.64, 44.63], [-0.53, 4.42, 44.3], [1.55, 6.47, 43.77], [3.13, 7.21, 43.43], [-0.82, 8.05, 43.07], [4.1, 5.92, 42.69], [3.1, 8.59, 42.3], [-0.17, 5.73, 42.26], [3.17, 4.29, 41.08], [1.81, 6.39, 41.03], [-1.1, 4.1, 40.65], [-0.89, 6.92, 40.27], [1.78, 7.77, 39.91], [3.36, 8.51, 39.57], [3.53, 5.61, 39.04], [-1.5, 6.34, 38.7], [1.16, 7.18, 38.35], [-0.53, 5.05, 37.96], [-1.55, 7.73, 37.57], [1.8, 4.85, 37.56], [0.45, 8.44, 36.39], [3.76, 5.54, 36.41], [2.79, 8.34, 36.02], [1.01, 6.2, 35.64], [3.77, 7.01, 35.38], [-1.25, 7.69, 34.89], [-1.12, 4.79, 34.51], [0.42, 5.56, 34.1], [3.05, 6.46, 33.91], [1.49, 4.34, 33.48], [0.13, 6.78, 32.74], [3.73, 4.24, 33.15], [4.0, 1.06, 50.2], [2.9, 3.14, 50.61], [6.22, 0.65, 50.26], [-0.25, 3.62, 49.71], [-2.18, 9.39, 49.47], [2.15, 0.35, 49.12], [4.3, 2.36, 48.38], [-0.71, 3.08, 48.11], [1.88, 3.84, 47.91], [0.23, 1.74, 47.41], [1.14, 9.48, 47.06], [2.54, 1.62, 46.96], [5.92, 0.17, 45.82], [4.56, 2.28, 45.73], [1.63, 0.01, 45.38], [1.84, 2.83, 45.0], [4.51, 3.68, 44.63], [1.37, 9.37, 44.3], [-0.36, 1.52, 43.77], [1.23, 2.25, 43.43], [3.89, 3.09, 43.07], [2.2, 0.96, 42.69], [1.2, 3.63, 42.3], [4.55, 0.77, 42.26], [-1.55, 9.25, 41.08], [-0.1, 1.43, 41.03], [0.8, 9.06, 40.65], [3.83, 1.96, 40.27], [-0.13, 2.81, 39.91], [1.46, 3.55, 39.57], [1.63, 0.65, 39.04], [3.22, 1.38, 38.7], [5.88, 2.22, 38.35], [4.19, 0.09, 37.96], [3.16, 2.76, 37.59], [3.74, 9.86, 37.56], [5.14, 3.38, 36.38], [1.87, 0.53, 36.13], [0.86, 3.23, 35.92], [5.83, 1.25, 35.08], [1.79, 1.96, 35.07], [3.42, 2.65, 34.81], [0.92, 9.67, 33.92], [5.26, 0.58, 33.53], [1.33, 1.39, 33.46], [3.44, 9.2, 32.9], [4.99, 1.69, 32.12], [-0.97, 8.93, 33.0]], "relaxed_positions_A": [[2.51, 0.91, 6.99], [1.62, 8.69, 7.27], [-0.18, 9.09, 7.88], [5.28, 1.69, 8.16], [3.21, 1.74, 8.59], [-2.18, 9.15, 8.64], [2.32, 9.61, 8.8], [-0.49, 7.22, 8.96], [1.32, 2.23, 9.26], [4.43, 7.4, 9.79], [-0.49, 2.44, 9.72], [2.55, 7.8, 9.84], [4.14, 2.78, 10.21], [1.52, 0.35, 10.23], [6.0, 0.8, 10.6], [0.63, 8.17, 10.47], [4.38, 5.82, 10.79], [-1.42, 8.4, 11.18], [-0.23, 3.73, 11.1], [3.98, 0.87, 11.21], [4.49, 4.09, 11.9], [2.09, 1.29, 11.95], [0.54, 6.53, 12.0], [1.3, 9.05, 12.27], [-1.51, 6.7, 12.62], [2.55, 4.13, 12.6], [0.43, 4.65, 12.83], [4.38, 2.22, 12.94], [3.19, 7.09, 13.18], [2.36, 2.25, 13.53], [1.44, 7.67, 13.53], [0.61, 2.82, 13.88], [-0.58, 7.71, 14.13], [3.38, 5.27, 14.22], [1.25, 5.79, 14.47], [5.33, 3.22, 14.48], [2.5, 0.84, 14.76], [3.27, 3.38, 15.06], [1.72, 8.64, 15.11], [-0.7, 5.84, 15.17], [-0.21, 9.04, 15.85], [3.99, 6.24, 15.91], [5.25, 1.58, 15.96], [-0.6, 4.12, 16.25], [3.2, 1.74, 16.54], [-2.16, 9.09, 16.55], [2.33, 9.61, 16.8], [-0.33, 7.17, 16.89], [1.29, 2.13, 17.14], [4.27, 7.21, 17.49], [-0.46, 2.71, 17.49], [2.52, 7.78, 17.83], [4.14, 2.75, 18.08], [1.47, 0.31, 18.17], [5.96, 0.83, 18.42], [0.61, 8.18, 18.43], [4.4, 5.8, 18.72], [-1.44, 8.34, 19.02], [-0.18, 3.68, 19.07], [4.02, 0.88, 19.12], [4.51, 4.08, 19.8], [2.08, 1.28, 19.86], [0.53, 6.54, 19.91], [1.31, 9.08, 20.21], [-1.52, 6.7, 20.49], [2.56, 4.13, 20.51], [0.43, 4.65, 20.75], [4.39, 2.21, 20.84], [3.19, 7.09, 21.09], [2.36, 2.25, 21.44], [1.44, 7.67, 21.44], [0.61, 2.82, 21.79], [-0.58, 7.71, 22.04], [3.38, 5.27, 22.13], [1.25, 5.79, 22.37], [5.33, 3.22, 22.38], [2.5, 0.84, 22.67], [3.27, 3.38, 22.97], [1.72, 8.64, 23.02], [-0.7, 5.84, 23.07], [-0.21, 9.04, 23.75], [3.99, 6.24, 23.81], [5.25, 1.58, 23.86], [-0.6, 4.12, 24.16], [3.2, 1.74, 24.44], [-2.16, 9.09, 24.46], [2.33, 9.61, 24.7], [-0.33, 7.17, 24.79], [1.29, 2.13, 25.04], [4.27, 7.21, 25.39], [-0.46, 2.71, 25.39], [2.52, 7.79, 25.74], [4.14, 2.75, 25.98], [1.47, 0.32, 26.09], [5.96, 0.83, 26.32], [0.6, 8.19, 26.31], [4.43, 5.79, 26.61], [-1.44, 8.35, 26.91], [-0.17, 3.64, 26.98], [4.01, 0.88, 27.04], [4.55, 4.07, 27.69], [2.1, 1.24, 27.82], [0.57, 6.49, 27.74], [1.33, 9.09, 28.11], [-1.51, 6.71, 28.39], [2.52, 4.1, 28.29], [0.41, 4.6, 28.68], [4.36, 2.18, 28.76], [3.21, 7.15, 28.99], [2.38, 2.5, 29.24], [1.34, 7.51, 29.12], [0.59, 2.75, 29.73], [-0.4, 7.72, 29.91], [3.42, 5.32, 29.99], [1.31, 5.77, 30.21], [5.33, 3.19, 30.41], [3.23, 3.38, 30.78], [-0.68, 5.83, 30.96], [4.08, 6.11, 31.62], [-0.71, 4.14, 31.98], [-0.78, 6.01, 50.24], [-1.88, 8.09, 50.65], [1.44, 5.6, 50.3], [1.59, 8.57, 49.76], [2.48, 4.42, 49.52], [4.0, 5.31, 49.16], [-0.48, 7.31, 48.43], [1.13, 8.04, 48.16], [3.72, 8.79, 47.95], [2.07, 6.69, 47.45], [-0.82, 4.52, 47.1], [4.39, 6.57, 47.01], [1.14, 5.12, 45.86], [-0.21, 7.24, 45.77], [3.47, 4.96, 45.42], [3.68, 7.78, 45.04], [-0.27, 8.63, 44.68], [-0.59, 4.41, 44.34], [1.49, 6.47, 43.81], [3.07, 7.2, 43.47], [-0.89, 8.04, 43.11], [4.04, 5.91, 42.73], [3.04, 8.58, 42.35], [-0.23, 5.72, 42.3], [3.11, 4.28, 41.12], [1.75, 6.38, 41.08], [-1.16, 4.09, 40.7], [-0.95, 6.91, 40.31], [1.71, 7.76, 39.95], [3.3, 8.5, 39.61], [3.47, 5.6, 39.09], [-1.56, 6.33, 38.75], [1.1, 7.18, 38.39], [-0.59, 5.04, 38.0], [-1.62, 7.72, 37.63], [1.74, 4.85, 37.58], [0.39, 8.43, 36.41], [3.7, 5.52, 36.45], [2.72, 8.31, 36.08], [0.95, 6.19, 35.65], [3.7, 6.98, 35.42], [-1.32, 7.67, 34.94], [-1.16, 4.76, 34.54], [0.39, 5.52, 34.12], [3.0, 6.45, 33.93], [1.49, 4.3, 33.55], [0.09, 6.74, 32.78], [3.73, 4.18, 33.14], [3.94, 1.05, 50.24], [2.84, 3.13, 50.65], [6.16, 0.64, 50.3], [-0.31, 3.62, 49.76], [-2.24, 9.38, 49.52], [2.09, 0.35, 49.16], [4.24, 2.36, 48.43], [-0.77, 3.08, 48.16], [1.82, 3.83, 47.95], [0.17, 1.73, 47.45], [1.08, 9.48, 47.1], [2.48, 1.61, 47.01], [5.86, 0.16, 45.86], [4.5, 2.28, 45.77], [1.57, -0.0, 45.42], [1.78, 2.82, 45.04], [4.45, 3.67, 44.68], [1.31, 9.37, 44.34], [-0.42, 1.51, 43.81], [1.17, 2.24, 43.47], [3.83, 3.08, 43.11], [2.14, 0.95, 42.73], [1.14, 3.62, 42.35], [4.49, 0.76, 42.3], [-1.61, 9.24, 41.12], [-0.16, 1.42, 41.08], [0.74, 9.05, 40.7], [3.77, 1.95, 40.31], [-0.19, 2.8, 39.95], [1.4, 3.54, 39.61], [1.57, 0.64, 39.09], [3.15, 1.37, 38.75], [5.82, 2.22, 38.39], [4.13, 0.08, 38.0], [3.1, 2.76, 37.64], [3.67, 9.87, 37.56], [5.09, 3.39, 36.42], [1.83, 0.53, 36.23], [0.81, 3.23, 35.99], [5.74, 1.21, 35.26], [1.76, 1.96, 35.16], [3.4, 2.63, 34.88], [0.82, 9.63, 34.06], [5.15, 0.59, 33.69], [1.27, 1.39, 33.58], [3.36, 9.25, 33.03], [4.86, 1.76, 32.36], [-1.05, 8.87, 33.06]], "largest_force_eV_per_A": 0.071}, "notes_on_the_results": {"warnings": ["TiNb₃O₆'s bare levels, and so the dipole, are those of its partly filled plane, and may be far from a real surface's. So may the line-up, where the crystals hardly bond."]}, "run_times": ["structure search with the learned potential PET-MAD and D3 (216 atoms): 623 s on 16 vCPUs (AMD EPYC).", "r²SCAN+rVV10 potentials and edges of a bulk crystal in our DFT code, 2 runs (12 to 20 atoms): 6 to 7 s each on 16 vCPUs (AMD EPYC).", "HSE06 band edges of a bulk crystal in our DFT code (20 atoms): 40 s on 60 vCPUs (AMD EPYC).", "HSE06 band edges of a bulk crystal in our DFT code (12 atoms): 10 s on 16 vCPUs (AMD EPYC).", "r²SCAN+rVV10 relaxation of a slab in our DFT code, 3 runs (96 to 216 atoms): 160 to 2,238 s each on 16 vCPUs (Intel Xeon).", "r²SCAN+rVV10 single point of a slab in our DFT code, 3 runs (96 to 216 atoms): 65 to 235 s each on 16 vCPUs (Intel Xeon)."]}